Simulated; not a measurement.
{"property": "ideal tensile strength", "host": "ZnS", "host_structure": "wurtzite", "load": "tension along [2 -1 -1 0]", "series": ["Ideal strengths of wurtzite ZnS", "The ideal strength of wurtzite crystals in tension along [2 -1 -1 0]"], "definition": "The crystal is stretched along [2 -1 -1 0], which is z, with its atoms and the other five stresses relaxed. The x axis is along [0 0 0 1]. The ideal strength is the first peak of the true stress against the engineering strain, along a path that keeps the cell's periodicity and the symmetry that the load leaves. It is an upper bound for a crystal with no defects, and real ones usually fail far below it.", "method": "r²SCAN, PBEsol and RPBE each relaxed the crystal and followed its own path, in VASP 6.6.1 (a patched build), in a cell of 4 atoms with 1,536 k-points and Gaussian smearing of 0.1 eV. All values are from plane waves to 600 eV and the PAW datasets Zn_GW and S_h. Stresses were corrected for the basis's Pulay stress. An optimiser of ours relaxed whatever the load's symmetry leaves free, until what was left should change the stress by about 1% or 0.02 GPa, though a point, even the peak, can be some 6% high where the crystal is about to give way. The highest point was then nudged, within that symmetry, and relaxed again more tightly. A fall of under 2% or 0.03 GPa isn't counted as a peak. The peak is the highest calculated point, so its strain can be off by half a step, and its stress can be about 2% low. HSE06 is a single point at r²SCAN's peak, on 125 k-points. Its stress is the slope of its energy along that path, with r²SCAN's change to the finer mesh added, so it only estimates its own peak. The runs had no spin. r²SCAN's path was tested near its highest stress, and further back if it was unstable there. The test took the phonons by finite displacements (Phonopy), at the 8 wavevectors of a supercell of 32 atoms with 32 k-points, and long waves in every direction from the elastic constants under that stress. It misses instabilities at other wavevectors, and any that has healed by that strain. Wavevectors are in the conventional cell's reciprocal vectors. Gaps are those on the k-mesh. There is no spin–orbit coupling, zero-point motion or temperature.", "known_errors": "On the cases calculated so far, the main method missed its check against published measurements, most of them taken from abstracts or at second hand: the limit in tension should be at least the strength of the best whiskers, nanowires and sheets, and was 2.4 times that at the median of 31 axes. But it was over 10% below in 5, mostly fcc metals along [1 1 0], whose measurements are themselves doubtful. Over all, the order was right in 84% of the pairs whose measurements differ by over 30%. In a sample of cases, a finer k-mesh with less smearing moved most peaks by under 1%, but several metals' by up to 7%. Where a curve pauses, the mesh can also decide whether that pause counts as the first peak, and so change the value severalfold. Single points in a second code, our DFT code, on the same structures gave most peak stresses within 2%, and all over 1 GPa within 6%. Where PBEsol's peak was estimated in the same way as HSE06's, as a test, it missed that functional's own by 1% at the median, but by over 10% in a few cases.", "peak_stress_GPa": {"r2SCAN": 11.7, "PBEsol": 11.5, "RPBE": 9.19, "HSE06": 11.8}, "agreement": "The methods span 2.61 GPa, or 24% of their mean size.", "strain_at_the_peak_percent": {"r2SCAN": 25.0, "PBEsol": 25.0, "RPBE": 22.5}, "how_the_path_ends": {"r2SCAN, PBEsol and RPBE": "The stress passes through a smooth peak."}, "earlier_instability": "In r²SCAN no tested phonon or long wave is clearly unstable at a strain of 22.5%, where the stress is 98% of its highest.", "peak_stress_over_modulus_under_this_load_r2SCAN": 0.122, "unstrained_crystal": {"space_group": "P6_3mc (186)", "conventional_cell_to_which_the_indices_refer": {"r2SCAN": {"a_ang": 3.808, "c_ang": 6.251, "gamma": 120.0}, "PBEsol": {"a_ang": 3.784, "c_ang": 6.211, "gamma": 120.0}, "RPBE": {"a_ang": 3.896, "c_ang": 6.382, "gamma": 120.0}}, "modulus_under_this_load_from_the_elastic_constants_r2SCAN_GPa": 96, "the_same_from_a_parabola_through_the_path's_first_three_points_r2SCAN_GPa": 96, "structure_r2SCAN": {"cell_ang": [[0.0, 0.0, 3.808], [0.0, -3.298, -1.904], [6.251, 0.0, 0.0]], "atoms_ang": ["Zn 0.009 -2.199 0.000", "Zn 3.134 -1.099 1.904", "S 2.347 -2.199 0.000", "S 5.473 -1.099 1.904"]}}, "path_r2SCAN": {"columns": ["strain_percent", "stress_GPa", "energy_meV_per_atom", "volume_change_percent", "strain_along_x_percent", "strain_along_y_percent", "the_Zn–S_bond_that_stretches_most_ang", "gap_eV"], "rows": ["0.0 | 0.0 | 0.0 | 0.0 | 0.0 | 0.0 | 2.335 | 2.76", "1.0 | 0.94 | 0.6 | 0.4 | -0.2 | -0.4 | 2.341 | 2.72", "2.5 | 2.29 | 3.7 | 1.0 | -0.5 | -1.0 | 2.35 | 2.67", "5.0 | 4.36 | 13.9 | 1.9 | -1.0 | -2.1 | 2.367 | 2.58", "7.5 | 6.15 | 29.7 | 2.6 | -1.5 | -3.1 | 2.387 | 2.49", "10.0 | 7.69 | 50.0 | 3.3 | -2.0 | -4.2 | 2.411 | 2.41", "12.5 | 8.97 | 73.8 | 3.8 | -2.5 | -5.3 | 2.436 | 2.34", "15.0 | 9.96 | 100.5 | 4.2 | -3.1 | -6.5 | 2.462 | 2.28", "17.5 | 10.7 | 129.0 | 4.3 | -3.9 | -7.6 | 2.491 | 2.25", "20.0 | 11.2 | 158.6 | 4.3 | -4.6 | -8.9 | 2.519 | 2.15", "22.5 | 11.5 | 188.5 | 4.2 | -5.3 | -10.2 | 2.549 | 2.04", "25.0 | 11.7 | 218.4 | 4.1 | -5.9 | -11.5 | 2.581 | 1.97", "27.5 | 11.6 | 247.7 | 3.6 | -6.6 | -12.9 | 2.612 | 1.86", "30.0 | 11.4 | 276.0 | 3.3 | -7.2 | -14.4 | 2.646 | 1.78", "32.5 | 11.1 | 303.0 | 2.8 | -7.3 | -16.3 | 2.68 | 1.65"]}, "tests_of_stability_r2SCAN": {"columns": ["strain_percent", "lowest_phonon", "stiffness_of_the_softest_long_wave_GPa"], "rows": ["22.5 | 0.85 THz at Γ | 5.5"]}, "path_PBEsol_strain_percent_and_stress_GPa": "0.0 0.0; 1.0 0.91; 2.5 2.24; 5.0 4.29; 7.5 6.06; 10.0 7.64; 12.5 8.88; 15.0 9.88; 17.5 10.6; 20.0 11.1; 22.5 11.4; 25.0 11.5; 27.5 11.4; 30.0 11.1", "path_RPBE_strain_percent_and_stress_GPa": "0.0 0.0; 1.0 0.82; 2.5 1.99; 5.0 3.79; 7.5 5.33; 10.0 6.58; 12.5 7.59; 15.0 8.34; 17.5 8.83; 20.0 9.1; 22.5 9.19; 25.0 9.06; 27.5 8.77", "at_the_highest_stress_r2SCAN": {"space_group": "Cmc2_1 (36)", "stresses_xx_yy_zz_yz_xz_xy_GPa_tension_positive": [0.01, 0.01, 11.7, 0.0, 0.0, 0.0], "bonds_in_the_cell_with_their_lengths_unstrained_and_here_ang": ["4 Zn–S: 2.34 to 2.58", "2 Zn–S: 2.34 to 2.31", "2 Zn–S: 2.34 to 2.30"], "structure": {"cell_ang": [[0.0, 0.0, 4.76], [0.0, -2.919, -2.38], [5.882, 0.0, 0.0]], "atoms_ang": ["Zn -0.016 -2.065 0.000", "Zn 2.925 -0.854 2.380", "S 2.233 -1.574 0.000", "S 5.174 -1.345 2.380"]}}, "gaps_there_on_HSE06's_mesh_eV": {"HSE06": 2.77, "r2SCAN": 2.17}, "run_times": ["r²SCAN relaxation of the crystal, in VASP (4 atoms): 307 s on 16 vCPUs (Intel Xeon).", "r²SCAN relaxations along the path, in VASP, 2 runs (4 atoms): 707 to 1,204 s each on 16 vCPUs (AMD EPYC).", "HSE06 single point at the peak, in VASP (4 atoms): 574 s on 32 vCPUs (Intel Xeon).", "r²SCAN single point at the peak, in VASP (4 atoms): 30 s on 16 vCPUs (Intel Xeon).", "r²SCAN phonons and stiffness of the unstrained crystal, in VASP (32 atoms): 4,164 s on 32 vCPUs (AMD EPYC).", "r²SCAN phonons and stiffness of the strained crystal, in VASP (32 atoms): 2,786 s on 32 vCPUs (Intel Xeon).", "PBEsol relaxation of the crystal, in VASP (4 atoms): 61 s on 16 vCPUs (Intel Xeon).", "PBEsol relaxations along the path, in VASP (4 atoms): 834 s on 16 vCPUs (AMD EPYC).", "RPBE relaxation of the crystal, in VASP (4 atoms): 58 s on 16 vCPUs (Intel Xeon).", "RPBE relaxations along the path, in VASP (4 atoms): 453 s on 16 vCPUs (AMD EPYC)."]}